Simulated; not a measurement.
{"material": "Pnma BaSi₂O₅(100) on P6₃mc PbI₂(0001) [4H polytype]", "family": "junctions of semiconductors and insulators", "design": {"substrate": "PbI2", "film": "BaSi2O5", "fit": 1}, "method": "One abrupt interface between two stoichiometric slabs in vacuum, at 0 K, with the film strained to the substrate. Indices are on the axes of each space group's standard setting. Each crystal was relaxed beforehand in r²SCAN+rVV10 in VASP. The learned potential PET-MAD ranked its faces and endings, and with D3 chose the arrangement, and but for magnetic metals and some other magnets set the film's thinning and inner displacements and each slab's far face, which DFT holds as they are. r²SCAN+rVV10 in our DFT code (PAW, 480 eV, dipole correction) relaxed up to 6 Å on each side of the interface, and the same atoms of each slab alone, for up to three pairs of endings. The values are those of the pair with the highest work of separation less the cost of its two cuts, which is the potential's less what the bare slabs gain in DFT. Band edges are those of the unstrained bulk crystals in HSE06, plus any spin–orbit shift, lined up by the atoms' potentials in each slab's middle, and followed to the interface along any field there. The spin–orbit shifts of PbI₂ are HSE06's own, on that build. They're how far the whole zone's edges move, against the mean potential, when the coupling is turned on. The spin–orbit shifts of BaSi₂O₅ are from r²SCAN in VASP.", "check_against_measurements": {"summary": "The valence offsets were compared with published measurements on 103 pairs, whatever face was measured, and the conduction offsets on 40, many of them derived from measured gaps. They were 0.91 and 0.93 eV off (root mean square). Half of the valence offsets were within 0.38 eV, but 19 missed by over 1 eV, and the worst by 3.9 eV. Sorted afterwards, those with a face that is said to be made neutral by a partly filled plane, or with a warning of a field, did no better than predicting no change, and those with a gap of over 6 eV were about 1.2 eV off. The work and the dipole are unchecked. About a fifth of the library was added after this comparison: most of its magnets, ordered alloys and semimetals, every crystal of over 24 atoms, and those with Pr, Nd or a noble gas.", "properties": {"valence offset": {"bar": "missed, with a mean error in a change of 0.92 eV, against a bar of 0.35 and 1.76 for predicting no change", "least_change_taken_as_resolved": "0.95 eV"}, "conduction offset": {"bar": "missed, with a mean error in a change of 0.70 eV, against a bar of 0.35 and 1.42 for predicting no change", "least_change_taken_as_resolved": "0.95 eV"}}}, "warnings": ["Only those faces of BaSi₂O₅ that have small cells were tried, so it may have one of lower energy.", "Nothing tests how far the two crystals would react in time, or whether this interface could be grown. Other faces, endings or oxygen contents can give very different values."], "caution": "Some of these results are doubtful; see the notes after them.", "substrate": {"formula": "PbI2", "space_group": "P6_3mc", "lattice_lengths_A": [4.57, 4.57, 14.122], "face": "(0001)", "cells_in_the_ending": 1, "outer_planes_before_relaxing": "I, Pb at 1.9 Å", "on_the_relaxed_bare_face": "each element's outermost atom lies at a depth of 0.0 Å for I and 1.9 Å for Pb", "hse06_gap_eV": 2.05, "r2scan_rvv10_gap_without_spin_orbit_coupling_eV": 2.59, "spin_orbit_coupling_included": true, "bare_ionisation_energy_eV": 6.44, "bare_electron_affinity_eV": 4.39}, "film": {"formula": "BaSi2O5", "space_group": "Pnma", "lattice_lengths_A": [13.518, 7.658, 4.581], "face": "(100)", "cells_in_the_ending": 1, "outer_planes_before_relaxing": "Ba, O₂ at 0.6 Å, Si₂O at 1.8 Å, O₂ at 2.4 Å", "on_the_relaxed_bare_face": "each element's outermost atom lies at a depth of 0.0 Å for Ba, 0.3 Å for O and 1.5 Å for Si", "note": "The lattice lengths are the unstrained crystal's, and the bare levels the strained film's.", "hse06_gap_eV": 6.68, "r2scan_rvv10_gap_without_spin_orbit_coupling_eV": 5.45, "spin_orbit_coupling_included": true, "bare_ionisation_energy_eV": 6.29, "bare_electron_affinity_eV": -0.39}, "fit": "1 cell of BaSi₂O₅(100) on 2 of PbI₂(0001), with [001] along [11-20], in 36.2 Å² and 72 atoms; the film is strained by +3.4% and −0.2% in the plane and −0.9% along its normal", "values": {"valence_offset_eV": -0.03, "conduction_offset_eV": 4.6, "work_of_separation_J_per_m2": 0.21, "shortest_distance_across_A": 3.31, "interface_dipole_eV": -0.19, "alignment": "between types I and II, as the two valence edges are nearly level"}, "standard_errors": {}, "definitions": {"valence_offset_eV": "The film's valence edge less the substrate's.", "conduction_offset_eV": "The film's conduction edge less the substrate's.", "work_of_separation_J_per_m2": "The energy to part the interface into two relaxed slabs, with the film still strained.", "shortest_distance_across_A": "The shortest distance between an atom of the substrate and one of the film.", "interface_dipole_eV": "How far joining raises the film's levels against the substrate's, from where a common vacuum level puts them."}, "search": ["the learned potential PET-MAD, with D3's dispersion, relaxed 32 placings, and has a work of separation of 0.22 J/m² for this one", "PbI₂ ends, before relaxing and in one cell of its face, in I, Pb at 1.9 Å", "BaSi₂O₅ ends, before relaxing and in one cell of its face, in Ba, O₂ at 0.6 Å, Si₂O at 1.8 Å, O₂ at 2.4 Å", "this PbI₂ is the 4H polytype, with four planes of anions to a repeat"], "other_endings": [], "bonding": "shortest distance across 3.31 Å (O–I, the film's atom first); contacts within 1.17 times their covalent radii and 0.7 Å of both atoms' shortest: Ba–I 8.3 per nm² at 3.91–3.98 Å", "structure": {"cell_A": [[4.57, 0.0, 0.0], [0.0, 7.915, 0.0], [0.0, 0.0, 60.48]], "symbols": "I Pb I I Pb I I Pb I I Pb I I Pb I I Pb I I Pb I I Pb I Ba O O O Si Si O O O O Si Si O O O Ba Ba O O O Si Si O O O O Si Si O O O Ba Ba O O O Si Si O O O O Si Si O O O Ba", "substrate_atoms": 24, "positions_from_the_learned_potential_A": [[4.57, 2.63, 7.1], [2.28, 1.31, 8.99], [4.57, 7.91, 10.86], [2.28, 1.32, 14.19], [-0.0, 2.64, 16.07], [0.0, 0.0, 17.95], [-0.0, 2.64, 21.25], [2.28, 1.32, 23.14], [0.0, 0.0, 25.02], [2.27, 1.33, 28.28], [4.55, 2.64, 30.11], [4.56, 0.02, 32.11], [2.28, 6.59, 7.1], [4.57, 5.27, 8.99], [2.28, 3.95, 10.86], [4.57, 5.28, 14.19], [2.28, 6.6, 16.07], [2.28, 3.96, 17.95], [2.28, 6.6, 21.25], [4.57, 5.28, 23.14], [2.28, 3.96, 25.02], [4.56, 5.3, 28.33], [2.27, 6.63, 30.24], [2.27, 3.96, 32.03], [2.24, 1.22, 53.38], [0.18, 7.56, 53.08], [0.19, 2.8, 53.07], [3.85, 5.18, 52.1], [4.22, 3.62, 51.84], [4.22, 6.74, 51.84], [2.85, 7.51, 51.34], [2.85, 2.85, 51.34], [0.57, 6.73, 50.46], [0.56, 3.63, 50.46], [1.9, 2.81, 50.0], [1.9, 7.55, 50.0], [1.51, 1.22, 49.79], [2.49, 6.94, 48.67], [2.49, 3.42, 48.67], [4.51, 5.18, 48.13], [2.61, 1.22, 46.94], [0.06, 7.37, 46.4], [0.07, 2.98, 46.41], [1.11, 5.18, 45.33], [0.66, 3.61, 45.09], [0.66, 6.74, 45.08], [1.99, 7.59, 44.62], [1.99, 2.77, 44.62], [4.28, 6.73, 43.75], [4.27, 3.63, 43.76], [2.95, 2.79, 43.29], [2.95, 7.57, 43.29], [3.4, 1.22, 43.05], [2.35, 6.94, 41.97], [2.35, 3.41, 41.97], [0.33, 5.18, 41.43], [2.23, 1.22, 40.24], [0.16, 7.41, 39.73], [0.16, 2.95, 39.74], [3.78, 5.18, 38.66], [4.15, 3.59, 38.42], [4.16, 6.77, 38.41], [2.82, 7.57, 37.94], [2.81, 2.79, 37.96], [0.54, 6.79, 37.07], [0.52, 3.56, 37.08], [1.9, 2.79, 36.58], [1.9, 7.57, 36.56], [1.52, 1.22, 36.32], [2.43, 6.77, 35.31], [2.44, 3.6, 35.35], [4.49, 5.19, 35.0]], "relaxed_positions_A": [[4.57, 2.63, 7.1], [2.28, 1.31, 8.99], [4.57, 7.91, 10.86], [2.28, 1.32, 14.19], [0.0, 2.64, 16.07], [0.0, 0.0, 17.95], [0.0, 2.64, 21.25], [2.28, 1.32, 23.14], [0.0, 0.0, 25.02], [2.26, 1.34, 28.31], [4.55, 2.64, 30.15], [4.55, 0.04, 32.15], [2.28, 6.59, 7.1], [4.57, 5.27, 8.99], [2.28, 3.95, 10.86], [4.57, 5.28, 14.19], [2.28, 6.6, 16.07], [2.28, 3.96, 17.95], [2.28, 6.6, 21.25], [4.57, 5.28, 23.14], [2.28, 3.96, 25.02], [4.55, 5.31, 28.37], [2.26, 6.64, 30.28], [2.25, 3.97, 32.06], [2.24, 1.22, 53.38], [0.19, 7.56, 53.08], [0.19, 2.79, 53.08], [3.85, 5.17, 52.11], [4.23, 3.61, 51.84], [4.23, 6.73, 51.84], [2.85, 7.5, 51.34], [2.85, 2.84, 51.34], [0.57, 6.72, 50.47], [0.57, 3.62, 50.47], [1.91, 2.8, 50.0], [1.91, 7.54, 50.0], [1.51, 1.22, 49.8], [2.49, 6.93, 48.67], [2.49, 3.41, 48.68], [4.52, 5.17, 48.14], [2.62, 1.22, 46.94], [0.07, 7.37, 46.41], [0.07, 2.98, 46.41], [1.12, 5.17, 45.33], [0.67, 3.6, 45.09], [0.67, 6.74, 45.09], [1.99, 7.58, 44.62], [2.0, 2.76, 44.63], [4.28, 6.72, 43.76], [4.28, 3.62, 43.76], [2.95, 2.78, 43.3], [2.95, 7.56, 43.3], [3.4, 1.21, 43.05], [2.36, 6.94, 41.97], [2.35, 3.41, 41.98], [0.33, 5.17, 41.44], [2.23, 1.21, 40.25], [0.17, 7.4, 39.72], [0.17, 2.96, 39.73], [3.77, 5.18, 38.62], [4.16, 3.58, 38.4], [4.17, 6.76, 38.39], [2.83, 7.58, 37.92], [2.82, 2.77, 37.94], [0.55, 6.78, 37.06], [0.53, 3.56, 37.06], [1.91, 2.77, 36.57], [1.91, 7.57, 36.55], [1.51, 1.22, 36.29], [2.44, 6.77, 35.3], [2.46, 3.59, 35.34], [4.51, 5.18, 35.01]], "largest_force_eV_per_A": 0.038}, "notes_on_the_results": {"warnings": ["The comparison with measurements had no search of the whole zone, and took every spin–orbit shift from r²SCAN, so it doesn't test how the edges of PbI₂ are found here."]}, "run_times": ["structure search with the learned potential PET-MAD and D3 (72 atoms): 227 s on 16 vCPUs (AMD EPYC).", "r²SCAN+rVV10 potentials and edges of a bulk crystal in our DFT code, 2 runs (6 to 32 atoms): 5 to 9 s each on 16 vCPUs (AMD EPYC).", "HSE06 band edges of a bulk crystal in our DFT code (6 atoms): 16 s on 16 vCPUs (AMD EPYC).", "HSE06 band edges of a bulk crystal in our DFT code (32 atoms): 20 s on 60 vCPUs (Intel Xeon).", "r²SCAN+rVV10 relaxation of a slab in our DFT code, 3 runs (24 to 72 atoms): 29 to 145 s each on 16 vCPUs (AMD EPYC).", "r²SCAN+rVV10 single point of a slab in our DFT code, 3 runs (24 to 72 atoms): 24 to 110 s each on 16 vCPUs (AMD EPYC).", "HSE06 band edges of PbI₂, at listed points and over the zone, in our DFT code (6 atoms): 19 s on 16 vCPUs (Intel Xeon).", "HSE06 band edges of PbI₂ over the zone, without and with spin–orbit coupling, each started from r²SCAN, in our DFT code (6 atoms): 486 s on 16 vCPUs (Intel Xeon).", "HSE06 band edges of BaSi₂O₅, at listed points and over the zone, in our DFT code (32 atoms): 20 s on 16 vCPUs (AMD EPYC)."]}